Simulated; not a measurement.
{"material": "I4/m CsAgO(101) on Pnma SrCaGe(101)", "family": "junctions of semiconductors and insulators", "design": {"substrate": "SrCaGe", "film": "CsAgO", "fit": 1}, "method": "One abrupt interface between two stoichiometric slabs in vacuum, at 0 K, with the film strained to the substrate. Indices are on the axes of each space group's standard setting. Each crystal was relaxed beforehand in r²SCAN+rVV10 in VASP. The learned potential PET-MAD ranked its faces and endings, and with D3 chose the arrangement, and but for magnetic metals and some other magnets set the film's thinning and inner displacements and each slab's far face, which DFT holds as they are. r²SCAN+rVV10 in our DFT code (PAW, 480 eV, dipole correction) relaxed up to 6 Å on each side of the interface, and the same atoms of each slab alone, for up to three pairs of endings. The values are those of the pair with the highest work of separation less the cost of its two cuts, which is the potential's less what the bare slabs gain in DFT. Band edges are those of the unstrained bulk crystals in HSE06, plus any spin–orbit shift from r²SCAN in VASP, lined up by the atoms' potentials in each slab's middle, and followed to the interface along any field there.", "check_against_measurements": {"summary": "The valence offsets were compared with published measurements on 103 pairs, whatever face was measured, and the conduction offsets on 40, many of them derived from measured gaps. They were 0.91 and 0.93 eV off (root mean square). Half of the valence offsets were within 0.38 eV, but 19 missed by over 1 eV, and the worst by 3.9 eV. Sorted afterwards, those with a face that is said to be made neutral by a partly filled plane, or with a warning of a field, did no better than predicting no change, and those with a gap of over 6 eV were about 1.2 eV off. The work and the dipole are unchecked. About a fifth of the library was added after this comparison: most of its magnets, ordered alloys and semimetals, every crystal of over 24 atoms, and those with Pr, Nd or a noble gas.", "properties": {"valence offset": {"bar": "missed, with a mean error in a change of 0.92 eV, against a bar of 0.35 and 1.76 for predicting no change", "least_change_taken_as_resolved": "0.95 eV"}, "conduction offset": {"bar": "missed, with a mean error in a change of 0.70 eV, against a bar of 0.35 and 1.42 for predicting no change", "least_change_taken_as_resolved": "0.95 eV"}}}, "known_limit": "Our DFT code often warns that a k-mesh, which is shifted off Γ, lacks the crystal's symmetry. For 107 bulk crystals with that warning, the HSE06 gaps were within 0.1 eV of VASP's. Its effect on the slabs is untested.", "warnings": ["Nothing tests how far the two crystals would react in time, or whether this interface could be grown. Other faces, endings or oxygen contents can give very different values."], "caution": "Some of these results are doubtful; see the notes after them.", "substrate": {"formula": "SrCaGe", "space_group": "Pnma", "lattice_lengths_A": [8.089, 4.923, 9.116], "face": "(101)", "cells_in_the_ending": 1, "outer_planes_before_relaxing": "Sr₂Ge, Ca at 0.7 Å, Ge at 1.3 Å, Ca at 1.6 Å", "on_the_relaxed_bare_face": "each element's outermost atom lies at a depth of 0.0 Å for Sr, 0.5 Å for Ge and 0.9 Å for Ca", "hse06_gap_eV": 0.86, "r2scan_rvv10_gap_without_spin_orbit_coupling_eV": 0.73, "spin_orbit_coupling_included": true, "bare_ionisation_energy_eV": 3.05, "bare_electron_affinity_eV": 2.2}, "film": {"formula": "CsAgO", "space_group": "I4/m", "lattice_lengths_A": [10.12, 10.12, 6.149], "face": "(101)", "cells_in_the_ending": 1, "outer_planes_before_relaxing": "Cs, O at 1.1 Å, CsAg₂ at 1.8 Å, O₂ at 2.6 Å (the cut goes through a plane of Cs₂, and leaves it partly filled, with Cs)", "on_the_relaxed_bare_face": "each element's outermost atom lies at a depth of 0.0 Å for Cs, 1.2 Å for O and 1.7 Å for Ag", "note": "The lattice lengths are the unstrained crystal's, and the bare levels the strained film's.", "hse06_gap_eV": 2.73, "r2scan_rvv10_gap_without_spin_orbit_coupling_eV": 1.8, "spin_orbit_coupling_included": true, "bare_ionisation_energy_eV": 3.58, "bare_electron_affinity_eV": 0.85}, "fit": "2 cells of CsAgO(101) on 2 of SrCaGe(101), with [010] along [010], in 120.0 Å² and 192 atoms; the film is strained by +2.9% and −2.7% in the plane and −0.4% along its normal", "values": {"valence_offset_eV": -2.55, "conduction_offset_eV": -0.67, "work_of_separation_J_per_m2": 0.65, "shortest_distance_across_A": 2.32, "interface_dipole_eV": -2.02, "alignment": "staggered (type II), with the lower conduction edge in CsAgO and the higher valence edge in SrCaGe"}, "standard_errors": {"work_of_separation_J_per_m2": 0.02, "valence_offset_eV": 0.21, "conduction_offset_eV": 0.21, "interface_dipole_eV": 0.21, "shortest_distance_across_A": 0.01}, "definitions": {"valence_offset_eV": "The film's valence edge less the substrate's.", "conduction_offset_eV": "The film's conduction edge less the substrate's.", "work_of_separation_J_per_m2": "The energy to part the interface into two relaxed slabs, with the film still strained.", "shortest_distance_across_A": "The shortest distance between an atom of the substrate and one of the film.", "interface_dipole_eV": "How far joining raises the film's levels against the substrate's, from where a common vacuum level puts them.", "standard_errors": "Rough allowances for tied endings, a field in a slab, charge in r²SCAN's bands or a semimetal's gap on the k-mesh. They aren't statistical, and leave out the method's own error."}, "search": ["the learned potential PET-MAD, with D3's dispersion, relaxed 32 placings of 2 pairs of endings, and has a work of separation of 0.73 J/m² for this one", "SrCaGe ends, before relaxing and in one cell of its face, in Sr₂Ge, Ca at 0.7 Å, Ge at 1.3 Å, Ca at 1.6 Å", "CsAgO ends, before relaxing and in one cell of its face, in Cs, O at 1.1 Å, CsAg₂ at 1.8 Å, O₂ at 2.6 Å (the cut goes through a plane of Cs₂, and leaves it partly filled, with Cs)"], "other_endings": ["in the same DFT with CsAgO ending in another arrangement of the same planes, which ranks 0.04 J/m² behind: valence offset −2.65 eV, conduction offset −0.77 eV, dipole −2.13 eV and work of separation 0.61 J/m², with a bare ionisation energy of 3.57 eV for CsAgO and O–Ca nearest across (its joined cell's furthest atom, of O, moved 2.82 Å; less sure, for a field in a slab, charge in r²SCAN's own bands, a rearranged joined cell and a rearranged bare slab)", "another pair of endings ties with the first, in this ranking or in the potential's alone, so its values could have come first"], "bonding": "shortest distance across 2.32 Å (O–Ca, the film's atom first); contacts within 1.17 times their covalent radii and 0.7 Å of both atoms' shortest: O–Ca 0.8 per nm² at 2.32 Å, O–Sr 2.5 per nm² at 2.36–2.75 Å, Ag–Sr 1.7 per nm² at 3.16–3.43 Å, Cs–Ca 2.5 per nm² at 3.35–4.62 Å, Cs–Ge 1.7 per nm² at 3.54–3.78 Å, Cs–Sr 0.8 per nm² at 3.84 Å", "structure": {"cell_A": [[9.845, 0.0, 0.0], [0.0, 12.187, 0.0], [0.0, 0.0, 60.48]], "symbols": "Sr Ge Sr Ca Ge Ca Ca Ge Ca Sr Ge Sr Sr Ge Sr Ca Ge Ca Ca Ge Ca Sr Ge Sr Sr Ge Sr Ca Ge Ca Ca Ge Ca Sr Ge Sr Sr Ge Sr Ca Ge Ca Ca Ge Ca Sr Ge Sr Sr Ge Sr Ca Ge Ca Ca Ge Ca Sr Ge Sr Sr Ge Sr Ca Ge Ca Ca Ge Ca Sr Ge Sr Sr Ge Sr Ca Ge Ca Ca Ge Ca Sr Ge Sr Sr Ge Sr Ca Ge Ca Ca Ge Ca Sr Ge Sr Cs O Cs Ag Ag O O Ag Ag Cs O Cs Cs O Cs Ag Ag O O Ag Ag Cs O Cs Cs O Cs Ag Ag O O Ag Ag Cs O Cs Cs O Cs Ag Ag O O Ag Ag Cs O Cs Cs O Cs Ag Ag O O Ag Ag Cs O Cs Cs O Cs Ag Ag O O Ag Ag Cs O Cs Cs O Cs Ag Ag O O Ag Ag Cs O Cs Cs O Cs Ag Ag O O Ag Ag Cs O Cs", "substrate_atoms": 96, "positions_from_the_learned_potential_A": [[3.7, 10.88, 7.64], [1.23, 0.92, 8.13], [1.23, 4.0, 8.14], [3.69, 7.09, 8.46], [1.22, 8.58, 9.02], [3.69, 1.69, 9.47], [1.24, 11.29, 10.39], [3.69, 4.64, 10.45], [1.23, 6.31, 11.1], [3.69, 8.89, 11.67], [3.69, 12.12, 12.0], [1.23, 2.48, 11.88], [3.69, 5.26, 13.8], [1.23, 7.86, 13.82], [1.23, 11.12, 14.06], [3.69, 1.52, 14.53], [1.23, 3.21, 15.1], [3.69, 8.63, 15.43], [1.23, 6.03, 16.32], [3.69, 11.45, 16.64], [1.23, 0.95, 17.22], [3.69, 3.54, 17.68], [3.69, 6.8, 17.93], [1.23, 9.4, 17.95], [3.69, 12.07, 19.85], [1.23, 2.49, 19.87], [1.23, 5.75, 20.11], [3.69, 8.34, 20.58], [1.23, 10.03, 21.15], [3.69, 3.26, 21.48], [1.23, 0.66, 22.37], [3.69, 6.08, 22.69], [1.23, 7.77, 23.27], [3.69, 10.36, 23.73], [3.69, 1.43, 23.98], [1.23, 4.03, 24.0], [3.63, 6.77, 25.94], [1.21, 9.33, 25.82], [1.23, 0.4, 26.09], [3.73, 3.0, 26.64], [1.23, 4.67, 27.24], [3.6, 10.15, 27.43], [1.2, 7.5, 28.54], [3.72, 0.76, 28.72], [1.23, 2.29, 29.07], [4.12, 5.13, 29.64], [3.74, 8.27, 29.75], [1.45, 10.71, 30.47], [8.62, 10.88, 7.64], [6.15, 0.92, 8.13], [6.15, 4.0, 8.14], [8.61, 7.09, 8.46], [6.15, 8.58, 9.02], [8.62, 1.69, 9.47], [6.16, 11.29, 10.39], [8.61, 4.64, 10.45], [6.15, 6.31, 11.1], [8.62, 8.89, 11.67], [8.62, 12.12, 12.0], [6.15, 2.48, 11.88], [8.61, 5.26, 13.8], [6.15, 7.86, 13.82], [6.15, 11.12, 14.06], [8.61, 1.52, 14.53], [6.15, 3.21, 15.1], [8.61, 8.63, 15.43], [6.15, 6.03, 16.32], [8.61, 11.45, 16.64], [6.15, 0.95, 17.22], [8.61, 3.54, 17.68], [8.61, 6.8, 17.93], [6.15, 9.4, 17.95], [8.61, 12.07, 19.85], [6.15, 2.49, 19.87], [6.15, 5.75, 20.11], [8.61, 8.34, 20.58], [6.15, 10.03, 21.15], [8.61, 3.26, 21.48], [6.15, 0.66, 22.37], [8.61, 6.08, 22.69], [6.15, 7.77, 23.27], [8.61, 10.36, 23.73], [8.61, 1.43, 23.98], [6.15, 4.03, 24.0], [8.67, 6.8, 25.91], [6.16, 9.44, 25.8], [6.15, 0.42, 26.21], [8.58, 2.99, 26.66], [6.15, 4.73, 27.14], [8.71, 10.19, 27.59], [6.19, 7.71, 28.22], [8.59, 0.78, 28.86], [6.17, 2.35, 29.58], [8.27, 5.15, 29.64], [8.55, 8.31, 29.89], [5.97, 10.77, 30.01], [8.15, 9.01, 52.84], [7.05, 11.04, 51.58], [7.02, 5.55, 51.16], [8.5, 0.08, 50.9], [5.59, 0.16, 51.06], [5.04, 7.39, 50.13], [9.03, 7.55, 50.44], [3.56, 8.66, 49.48], [0.64, 8.73, 49.59], [6.97, 9.27, 49.13], [7.02, 3.84, 48.78], [5.07, 5.76, 47.56], [8.96, 5.8, 47.65], [7.03, 7.67, 46.47], [7.04, 2.36, 46.02], [8.46, 8.94, 45.73], [5.61, 8.95, 45.73], [0.03, 10.22, 44.98], [4.2, 10.22, 44.98], [8.46, 11.49, 44.23], [5.61, 11.5, 44.23], [7.03, 5.89, 43.94], [7.04, 0.57, 43.49], [0.17, 8.57, 42.36], [4.06, 8.58, 42.36], [7.03, 4.39, 41.23], [7.04, 11.26, 40.78], [8.46, 5.66, 40.49], [5.61, 5.66, 40.49], [0.03, 6.93, 39.75], [4.2, 6.94, 39.75], [8.46, 8.2, 39.0], [5.61, 8.21, 39.0], [7.03, 2.61, 38.7], [7.04, 9.48, 38.26], [5.08, 11.36, 37.08], [8.88, 11.53, 37.21], [6.94, 1.23, 35.84], [7.16, 7.98, 35.83], [3.62, 8.37, 35.16], [0.71, 8.51, 35.48], [5.13, 9.54, 34.36], [9.09, 9.8, 34.86], [7.84, 3.95, 32.49], [4.97, 3.72, 32.56], [7.2, 11.52, 33.55], [6.28, 4.2, 30.97], [5.95, 7.36, 32.49], [3.23, 2.92, 52.84], [2.13, 4.94, 51.58], [2.1, 11.64, 51.16], [3.58, 6.17, 50.9], [0.67, 6.25, 51.06], [0.11, 1.29, 50.13], [4.11, 1.45, 50.44], [8.48, 2.56, 49.48], [5.56, 2.64, 49.59], [2.04, 3.18, 49.13], [2.1, 9.94, 48.78], [0.15, 11.85, 47.56], [4.04, 11.89, 47.65], [2.11, 1.58, 46.47], [2.11, 8.45, 46.02], [3.54, 2.85, 45.73], [0.69, 2.86, 45.73], [4.95, 4.12, 44.98], [9.12, 4.13, 44.98], [3.54, 5.39, 44.23], [0.69, 5.4, 44.23], [2.11, 11.99, 43.94], [2.12, 6.67, 43.49], [5.09, 2.48, 42.36], [8.98, 2.49, 42.36], [2.11, 10.48, 41.23], [2.11, 5.17, 40.78], [3.54, 11.75, 40.49], [0.69, 11.76, 40.49], [4.95, 0.84, 39.75], [9.12, 0.84, 39.75], [3.54, 2.11, 39.0], [0.69, 2.12, 39.0], [2.11, 8.7, 38.7], [2.12, 3.38, 38.26], [0.19, 5.28, 37.11], [4.1, 5.24, 37.01], [2.16, 7.13, 35.92], [2.02, 1.74, 35.85], [8.24, 2.54, 34.93], [5.38, 2.27, 34.99], [9.38, 3.87, 33.84], [3.78, 3.28, 34.13], [3.66, 10.58, 33.34], [0.68, 10.72, 33.75], [1.29, 6.19, 33.05], [2.06, 11.6, 32.53], [1.61, 2.16, 32.4]], "relaxed_positions_A": [[3.7, 10.88, 7.64], [1.23, 0.92, 8.13], [1.23, 4.0, 8.14], [3.69, 7.09, 8.46], [1.22, 8.58, 9.02], [3.69, 1.69, 9.47], [1.24, 11.29, 10.39], [3.69, 4.64, 10.45], [1.23, 6.31, 11.1], [3.69, 8.89, 11.67], [3.69, 12.12, 12.0], [1.23, 2.48, 11.88], [3.69, 5.26, 13.8], [1.23, 7.86, 13.82], [1.23, 11.12, 14.06], [3.69, 1.52, 14.53], [1.23, 3.21, 15.1], [3.69, 8.63, 15.43], [1.23, 6.03, 16.32], [3.69, 11.45, 16.64], [1.23, 0.95, 17.22], [3.69, 3.54, 17.68], [3.69, 6.8, 17.93], [1.23, 9.4, 17.95], [3.69, 12.07, 19.85], [1.23, 2.49, 19.87], [1.23, 5.75, 20.11], [3.69, 8.34, 20.58], [1.23, 10.03, 21.15], [3.69, 3.26, 21.48], [1.23, 0.66, 22.37], [3.69, 6.08, 22.69], [1.23, 7.77, 23.27], [3.69, 10.36, 23.73], [3.69, 1.43, 23.98], [1.23, 4.03, 24.0], [3.64, 6.77, 25.94], [1.21, 9.29, 25.84], [1.22, 0.36, 26.04], [3.73, 2.96, 26.65], [1.23, 4.63, 27.3], [3.57, 10.13, 27.47], [1.2, 7.45, 28.58], [3.74, 0.73, 28.77], [1.2, 2.2, 29.04], [4.1, 5.07, 29.61], [3.74, 8.24, 29.78], [1.49, 10.67, 30.5], [8.62, 10.88, 7.64], [6.15, 0.92, 8.13], [6.15, 4.0, 8.14], [8.61, 7.09, 8.46], [6.15, 8.58, 9.02], [8.62, 1.69, 9.47], [6.16, 11.29, 10.39], [8.61, 4.64, 10.45], [6.15, 6.31, 11.1], [8.62, 8.89, 11.67], [8.62, 12.12, 12.0], [6.15, 2.48, 11.88], [8.61, 5.26, 13.8], [6.15, 7.86, 13.82], [6.15, 11.12, 14.06], [8.61, 1.52, 14.53], [6.15, 3.21, 15.1], [8.61, 8.63, 15.43], [6.15, 6.03, 16.32], [8.61, 11.45, 16.64], [6.15, 0.95, 17.22], [8.61, 3.54, 17.68], [8.61, 6.8, 17.93], [6.15, 9.4, 17.95], [8.61, 12.07, 19.85], [6.15, 2.49, 19.87], [6.15, 5.75, 20.11], [8.61, 8.34, 20.58], [6.15, 10.03, 21.15], [8.61, 3.26, 21.48], [6.15, 0.66, 22.37], [8.61, 6.08, 22.69], [6.15, 7.77, 23.27], [8.61, 10.36, 23.73], [8.61, 1.43, 23.98], [6.15, 4.03, 24.0], [8.66, 6.79, 25.9], [6.16, 9.42, 25.86], [6.17, 0.39, 26.21], [8.57, 2.97, 26.65], [6.15, 4.7, 27.17], [8.75, 10.14, 27.62], [6.19, 7.64, 28.26], [8.55, 0.73, 28.81], [6.19, 2.32, 29.61], [8.27, 5.1, 29.63], [8.55, 8.29, 29.94], [6.04, 10.74, 29.91], [8.15, 8.99, 52.79], [7.05, 11.02, 51.54], [7.02, 5.53, 51.12], [8.5, 0.06, 50.85], [5.59, 0.14, 51.01], [5.03, 7.37, 50.09], [9.03, 7.53, 50.39], [3.56, 8.64, 49.43], [0.64, 8.72, 49.55], [6.96, 9.25, 49.09], [7.02, 3.83, 48.74], [5.07, 5.74, 47.52], [8.96, 5.78, 47.61], [7.03, 7.66, 46.42], [7.03, 2.34, 45.98], [8.46, 8.92, 45.68], [5.61, 8.93, 45.68], [0.03, 10.2, 44.94], [4.2, 10.21, 44.94], [8.46, 11.47, 44.19], [5.61, 11.48, 44.19], [7.03, 5.87, 43.9], [7.04, 0.56, 43.45], [0.17, 8.55, 42.32], [4.05, 8.57, 42.32], [7.03, 4.37, 41.19], [7.03, 11.24, 40.74], [8.46, 5.64, 40.45], [5.61, 5.64, 40.45], [0.03, 6.91, 39.7], [4.2, 6.92, 39.7], [8.46, 8.18, 38.95], [5.61, 8.19, 38.95], [7.03, 2.59, 38.66], [7.04, 9.46, 38.21], [5.07, 11.33, 37.0], [8.87, 11.52, 37.17], [6.97, 1.21, 35.9], [7.15, 7.98, 35.73], [3.61, 8.37, 35.21], [0.72, 8.5, 35.5], [5.09, 9.59, 34.46], [9.1, 9.8, 34.94], [7.87, 3.92, 32.53], [5.01, 3.71, 32.62], [7.17, 11.51, 33.5], [6.3, 4.17, 31.0], [5.88, 7.33, 32.43], [3.23, 2.9, 52.79], [2.12, 4.93, 51.54], [2.1, 11.62, 51.12], [3.58, 6.16, 50.85], [0.67, 6.23, 51.01], [0.11, 1.28, 50.09], [4.11, 1.43, 50.39], [8.48, 2.55, 49.43], [5.56, 2.62, 49.55], [2.04, 3.16, 49.09], [2.1, 9.92, 48.74], [0.14, 11.83, 47.52], [4.04, 11.88, 47.61], [2.11, 1.56, 46.42], [2.11, 8.43, 45.98], [3.53, 2.83, 45.68], [0.69, 2.84, 45.68], [4.95, 4.11, 44.94], [9.12, 4.11, 44.94], [3.53, 5.37, 44.19], [0.69, 5.38, 44.19], [2.11, 11.97, 43.9], [2.11, 6.65, 43.45], [5.09, 2.46, 42.32], [8.98, 2.47, 42.32], [2.11, 10.46, 41.19], [2.11, 5.15, 40.74], [3.53, 11.73, 40.45], [0.69, 11.74, 40.45], [4.95, 0.82, 39.7], [9.12, 0.83, 39.7], [3.53, 2.09, 38.95], [0.69, 2.1, 38.95], [2.11, 8.68, 38.66], [2.11, 3.36, 38.21], [0.19, 5.24, 36.98], [4.07, 5.19, 36.88], [2.16, 7.12, 35.96], [2.01, 1.67, 35.76], [8.26, 2.52, 34.97], [5.41, 2.25, 35.06], [9.42, 3.82, 33.93], [3.82, 3.26, 34.23], [3.6, 10.61, 33.43], [0.67, 10.73, 33.79], [1.27, 6.22, 33.03], [2.02, 11.64, 32.58], [1.69, 2.21, 32.36]], "largest_force_eV_per_A": 0.024}, "notes_on_the_results": {"warnings": ["CsAgO's bare levels, and so the dipole, are those of its partly filled plane, and may be far from a real surface's. So may the line-up, where the crystals hardly bond.", "In r²SCAN's narrower gaps the two crystals' bands overlap, so charge that passes between them may make the offsets too small.", "The joined cell has rearranged, moving an atom of O in CsAgO by 2.9 Å, and another search could end elsewhere.", "Alone, the slab of CsAgO has rearranged, moving an atom of Cs by 2.2 Å. Its bare levels are that slab's, and the work is measured against it."]}, "run_times": ["structure search with the learned potential PET-MAD and D3 (192 atoms): 244 s on 16 vCPUs (Intel Xeon).", "r²SCAN+rVV10 potentials and edges of a bulk crystal in our DFT code, 2 runs (12 atoms): 8 to 16 s each on 16 vCPUs (AMD EPYC).", "HSE06 band edges of a bulk crystal in our DFT code, 2 runs (12 atoms): 9 to 19 s each on 16 vCPUs (AMD EPYC).", "r²SCAN+rVV10 relaxation of a slab in our DFT code, 5 runs (96 to 192 atoms): 98 to 1,166 s each on 16 vCPUs (AMD EPYC).", "r²SCAN+rVV10 single point of a slab in our DFT code, 5 runs (96 to 192 atoms): 67 to 446 s each on 16 vCPUs (AMD EPYC)."]}